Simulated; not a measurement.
{"formula": "BaGa4Sb2O12", "space_group": "I4/m", "property": "infrared spectrum", "method": {"name": "r²SCAN, from the harmonic vibrations at Γ and the Born charges", "program": "dft", "known_error": "In our tests of r²SCAN on 200 measured infrared and Raman lines of 41 crystals, half of the frequencies were within 1.6% and nine in ten within 7%, soft ones worst, but no intensity was compared with a measurement."}, "notes": ["By symmetry, the optical modes are 16Ag + 15Bg + 13Eg, seen in Raman spectra alone; 12Au + 15Eu, seen in infrared spectra alone; and 12Bu, seen in neither.", "Only a few kinds of bond are examined in naming a mode's motion, so it may also stretch others.", "The lines are at their harmonic, transverse frequencies. Stability away from Γ wasn't calculated. Intensities are areas, averaged over directions and for a mole of the formula as it's written. A relative one has the largest as 100, and is null where symmetry forbids the line. Brackets give the direction of the field that is absorbed. Only the main shares of the kinetic energy are given.", "The values leave out spin–orbit coupling.", "The remaining notes are on the crystal's structure and ground state.", "The gap in r²SCAN is typically 20 to 30% too narrow, by our tests."], "caution": "Some of these results are doubtful; see the notes after them.", "values": {"infrared_active_lines": 27, "strongest_line_cm-1": 415, "its_intensity_km_per_mol": 1932, "total_intensity_km_per_mol": 12842, "highest_polar_longitudinal_frequency_cm-1": 786, "lines": [{"frequency_cm-1": 57, "symmetry": "Au (∥ c)", "relative_intensity": 1, "raman_active": false, "kinetic_energy": "Ba 83%"}, {"frequency_cm-1": 71, "symmetry": "Eg", "relative_intensity": null, "raman_active": true, "kinetic_energy": "Ba 97%"}, {"frequency_cm-1": 81, "symmetry": "Eu (⊥ c)", "relative_intensity": 15, "raman_active": false, "kinetic_energy": "Ba 81%"}, {"frequency_cm-1": 87, "symmetry": "Ag", "relative_intensity": null, "raman_active": true, "kinetic_energy": "Ba 96%"}, {"frequency_cm-1": 117, "symmetry": "Bg", "relative_intensity": null, "raman_active": true, "kinetic_energy": "Sb 56%, O 40%"}, {"frequency_cm-1": 125, "symmetry": "Ag", "relative_intensity": null, "raman_active": true, "kinetic_energy": "Sb 63%, Ga 19%, O 15%"}, {"frequency_cm-1": 129, "symmetry": "Bu", "relative_intensity": null, "raman_active": false, "kinetic_energy": "Sb 42%, Ga 41%, O 16%"}, {"frequency_cm-1": 135, "symmetry": "Bg", "relative_intensity": null, "raman_active": true, "kinetic_energy": "O 60%, Ga 30%"}, {"frequency_cm-1": 139, "symmetry": "Ag", "relative_intensity": null, "raman_active": true, "kinetic_energy": "Ga 54%, Sb 38%"}, {"frequency_cm-1": 144, "symmetry": "Bu", "relative_intensity": null, "raman_active": false, "kinetic_energy": "Ga 86%"}, {"frequency_cm-1": 146, "symmetry": "Eu (⊥ c)", "relative_intensity": 0, "raman_active": false, "kinetic_energy": "Sb 63%, Ga 26%"}, {"frequency_cm-1": 149, "symmetry": "Au (∥ c)", "relative_intensity": 0, "raman_active": false, "kinetic_energy": "Ga 77%, O 22%"}, {"frequency_cm-1": 149, "symmetry": "Eg", "relative_intensity": null, "raman_active": true, "kinetic_energy": "Ga 54%, Sb 34%"}, {"frequency_cm-1": 159, "symmetry": "Bg", "relative_intensity": null, "raman_active": true, "kinetic_energy": "Sb 48%, Ga 34%, O 18%"}, {"frequency_cm-1": 160, "symmetry": "Eg", "relative_intensity": null, "raman_active": true, "kinetic_energy": "Ga 82%"}, {"frequency_cm-1": 167, "symmetry": "Bu", "relative_intensity": null, "raman_active": false, "kinetic_energy": "Ga 77%, O 18%"}, {"frequency_cm-1": 180, "symmetry": "Ag", "relative_intensity": null, "raman_active": true, "kinetic_energy": "O 44%, Ga 35%, Sb 20%"}, {"frequency_cm-1": 186, "symmetry": "Au (∥ c)", "relative_intensity": 0, "raman_active": false, "kinetic_energy": "Ga 58%, O 41%"}, {"frequency_cm-1": 216, "symmetry": "Eu (⊥ c)", "relative_intensity": 2, "raman_active": false, "kinetic_energy": "Ga 48%, O 41%"}, {"frequency_cm-1": 227, "symmetry": "Eg", "relative_intensity": null, "raman_active": true, "kinetic_energy": "Ga 69%, O 23%"}, {"frequency_cm-1": 241, "symmetry": "Eu (⊥ c)", "relative_intensity": 3, "raman_active": false, "kinetic_energy": "O 40%, Ga 32%, Sb 28%"}, {"frequency_cm-1": 245, "symmetry": "Ag", "relative_intensity": null, "raman_active": true, "kinetic_energy": "O 70%, Ga 17%"}, {"frequency_cm-1": 246, "symmetry": "Bg", "relative_intensity": null, "raman_active": true, "kinetic_energy": "Ga 63%, Sb 20%, O 17%"}, {"frequency_cm-1": 250, "symmetry": "Eu (⊥ c)", "relative_intensity": 19, "raman_active": false, "kinetic_energy": "O 52%, Ga 40%"}, {"frequency_cm-1": 254, "symmetry": "Au (∥ c)", "relative_intensity": 3, "raman_active": false, "kinetic_energy": "O 64%, Ga 34%"}, {"frequency_cm-1": 254, "symmetry": "Eg", "relative_intensity": null, "raman_active": true, "kinetic_energy": "O 68%, Ga 26%"}, {"frequency_cm-1": 268, "symmetry": "Eu (⊥ c)", "relative_intensity": 51, "raman_active": false, "kinetic_energy": "O 75%, Ga 15%"}, {"frequency_cm-1": 277, "symmetry": "Bg", "relative_intensity": null, "raman_active": true, "kinetic_energy": "Ga 65%, O 18%, Sb 17%"}, {"frequency_cm-1": 285, "symmetry": "Bu", "relative_intensity": null, "raman_active": false, "kinetic_energy": "O 75%, Ga 18%", "motion": "stretches Ga–O"}, {"frequency_cm-1": 286, "symmetry": "Eg", "relative_intensity": null, "raman_active": true, "kinetic_energy": "Ga 44%, O 35%, Sb 21%"}, {"frequency_cm-1": 288, "symmetry": "Au (∥ c)", "relative_intensity": 32, "raman_active": false, "kinetic_energy": "Ga 53%, Sb 27%, O 20%", "motion": "stretches Ga–O"}, {"frequency_cm-1": 292, "symmetry": "Ag", "relative_intensity": null, "raman_active": true, "kinetic_energy": "Ga 91%"}, {"frequency_cm-1": 298, "symmetry": "Bg", "relative_intensity": null, "raman_active": true, "kinetic_energy": "O 55%, Ga 45%"}, {"frequency_cm-1": 302, "symmetry": "Ag", "relative_intensity": null, "raman_active": true, "kinetic_energy": "Ga 44%, O 40%, Sb 15%"}, {"frequency_cm-1": 304, "symmetry": "Bu", "relative_intensity": null, "raman_active": false, "kinetic_energy": "O 50%, Ga 42%"}, {"frequency_cm-1": 306, "symmetry": "Eu (⊥ c)", "relative_intensity": 0, "raman_active": false, "kinetic_energy": "Ga 61%, O 22%, Sb 17%"}, {"frequency_cm-1": 320, "symmetry": "Bu", "relative_intensity": null, "raman_active": false, "kinetic_energy": "O 87%", "motion": "stretches Ga–O"}, {"frequency_cm-1": 331, "symmetry": "Au (∥ c)", "relative_intensity": 35, "raman_active": false, "kinetic_energy": "O 80%", "motion": "stretches Ga–O"}, {"frequency_cm-1": 333, "symmetry": "Bg", "relative_intensity": null, "raman_active": true, "kinetic_energy": "O 47%, Ga 40%"}, {"frequency_cm-1": 356, "symmetry": "Bu", "relative_intensity": null, "raman_active": false, "kinetic_energy": "O 72%, Sb 15%"}, {"frequency_cm-1": 362, "symmetry": "Ag", "relative_intensity": null, "raman_active": true, "kinetic_energy": "O 73%, Ga 21%"}, {"frequency_cm-1": 364, "symmetry": "Au (∥ c)", "relative_intensity": 20, "raman_active": false, "kinetic_energy": "O 73%, Sb 19%", "motion": "stretches Ga–O"}, {"frequency_cm-1": 376, "symmetry": "Eg", "relative_intensity": null, "raman_active": true, "kinetic_energy": "O 96%", "motion": "stretches Ga–O"}, {"frequency_cm-1": 396, "symmetry": "Eg", "relative_intensity": null, "raman_active": true, "kinetic_energy": "O 83%", "motion": "stretches Ga–O"}, {"frequency_cm-1": 396, "symmetry": "Eu (⊥ c)", "relative_intensity": 37, "raman_active": false, "kinetic_energy": "O 89%", "motion": "stretches Ga–O"}, {"frequency_cm-1": 400, "symmetry": "Bg", "relative_intensity": null, "raman_active": true, "kinetic_energy": "O 81%", "motion": "stretches Ga–O"}, {"frequency_cm-1": 415, "symmetry": "Eu (⊥ c)", "relative_intensity": 100, "raman_active": false, "kinetic_energy": "O 81%, Ga 15%", "motion": "stretches Ga–O"}, {"frequency_cm-1": 415, "symmetry": "Ag", "relative_intensity": null, "raman_active": true, "kinetic_energy": "O 81%"}, {"frequency_cm-1": 433, "symmetry": "Bg", "relative_intensity": null, "raman_active": true, "kinetic_energy": "O 93%", "motion": "stretches Ga–O"}, {"frequency_cm-1": 438, "symmetry": "Au (∥ c)", "relative_intensity": 77, "raman_active": false, "kinetic_energy": "O 87%", "motion": "stretches Ga–O"}, {"frequency_cm-1": 445, "symmetry": "Bu", "relative_intensity": null, "raman_active": false, "kinetic_energy": "O 91%", "motion": "stretches Ga–O"}, {"frequency_cm-1": 446, "symmetry": "Ag", "relative_intensity": null, "raman_active": true, "kinetic_energy": "O 90%", "motion": "stretches Ga–O"}, {"frequency_cm-1": 471, "symmetry": "Bg", "relative_intensity": null, "raman_active": true, "kinetic_energy": "O 95%", "motion": "stretches Ga–O"}, {"frequency_cm-1": 478, "symmetry": "Au (∥ c)", "relative_intensity": 63, "raman_active": false, "kinetic_energy": "O 92%", "motion": "stretches Ga–O"}, {"frequency_cm-1": 481, "symmetry": "Eu (⊥ c)", "relative_intensity": 86, "raman_active": false, "kinetic_energy": "O 91%", "motion": "stretches Ga–O"}, {"frequency_cm-1": 486, "symmetry": "Eg", "relative_intensity": null, "raman_active": true, "kinetic_energy": "O 95%", "motion": "stretches Ga–O"}, {"frequency_cm-1": 501, "symmetry": "Eg", "relative_intensity": null, "raman_active": true, "kinetic_energy": "O 94%", "motion": "stretches Ga–O"}, {"frequency_cm-1": 505, "symmetry": "Ag", "relative_intensity": null, "raman_active": true, "kinetic_energy": "O 97%", "motion": "stretches Ga–O"}, {"frequency_cm-1": 522, "symmetry": "Bu", "relative_intensity": null, "raman_active": false, "kinetic_energy": "O 92%", "motion": "stretches Ga–O"}, {"frequency_cm-1": 526, "symmetry": "Eu (⊥ c)", "relative_intensity": 19, "raman_active": false, "kinetic_energy": "O 89%", "motion": "stretches Ga–O and Sb–O"}, {"frequency_cm-1": 535, "symmetry": "Ag", "relative_intensity": null, "raman_active": true, "kinetic_energy": "O 92%", "motion": "stretches Sb–O"}, {"frequency_cm-1": 542, "symmetry": "Bu", "relative_intensity": null, "raman_active": false, "kinetic_energy": "O 95%", "motion": "stretches Ga–O and Sb–O"}, {"frequency_cm-1": 549, "symmetry": "Eg", "relative_intensity": null, "raman_active": true, "kinetic_energy": "O 98%", "motion": "stretches Sb–O and Ga–O"}, {"frequency_cm-1": 556, "symmetry": "Bg", "relative_intensity": null, "raman_active": true, "kinetic_energy": "O 96%", "motion": "stretches Sb–O"}, {"frequency_cm-1": 572, "symmetry": "Bg", "relative_intensity": null, "raman_active": true, "kinetic_energy": "O 97%"}, {"frequency_cm-1": 581, "symmetry": "Au (∥ c)", "relative_intensity": 2, "raman_active": false, "kinetic_energy": "O 98%", "motion": "stretches Ga–O"}, {"frequency_cm-1": 589, "symmetry": "Eu (⊥ c)", "relative_intensity": 3, "raman_active": false, "kinetic_energy": "O 92%", "motion": "stretches Sb–O"}, {"frequency_cm-1": 593, "symmetry": "Ag", "relative_intensity": null, "raman_active": true, "kinetic_energy": "O 99%", "motion": "stretches Ga–O"}, {"frequency_cm-1": 598, "symmetry": "Eg", "relative_intensity": null, "raman_active": true, "kinetic_energy": "O 90%", "motion": "stretches Ga–O and Sb–O"}, {"frequency_cm-1": 608, "symmetry": "Ag", "relative_intensity": null, "raman_active": true, "kinetic_energy": "O 92%", "motion": "stretches Sb–O"}, {"frequency_cm-1": 614, "symmetry": "Au (∥ c)", "relative_intensity": 6, "raman_active": false, "kinetic_energy": "O 98%", "motion": "stretches Sb–O"}, {"frequency_cm-1": 620, "symmetry": "Eu (⊥ c)", "relative_intensity": 33, "raman_active": false, "kinetic_energy": "O 95%", "motion": "stretches Sb–O"}, {"frequency_cm-1": 630, "symmetry": "Bu", "relative_intensity": null, "raman_active": false, "kinetic_energy": "O 96%", "motion": "stretches Ga–O"}, {"frequency_cm-1": 655, "symmetry": "Bg", "relative_intensity": null, "raman_active": true, "kinetic_energy": "O 94%", "motion": "stretches Sb–O and Ga–O"}, {"frequency_cm-1": 678, "symmetry": "Ag", "relative_intensity": null, "raman_active": true, "kinetic_energy": "O 97%", "motion": "stretches Sb–O and Ga–O"}, {"frequency_cm-1": 685, "symmetry": "Bg", "relative_intensity": null, "raman_active": true, "kinetic_energy": "O 96%", "motion": "stretches Sb–O and Ga–O"}, {"frequency_cm-1": 697, "symmetry": "Bu", "relative_intensity": null, "raman_active": false, "kinetic_energy": "O 94%", "motion": "stretches Sb–O and Ga–O"}, {"frequency_cm-1": 713, "symmetry": "Au (∥ c)", "relative_intensity": 6, "raman_active": false, "kinetic_energy": "O 98%", "motion": "stretches Ga–O and Sb–O"}, {"frequency_cm-1": 715, "symmetry": "Eg", "relative_intensity": null, "raman_active": true, "kinetic_energy": "O 96%", "motion": "stretches Ga–O and Sb–O"}, {"frequency_cm-1": 731, "symmetry": "Eu (⊥ c)", "relative_intensity": 14, "raman_active": false, "kinetic_energy": "O 97%", "motion": "stretches Ga–O and Sb–O"}, {"frequency_cm-1": 739, "symmetry": "Ag", "relative_intensity": null, "raman_active": true, "kinetic_energy": "O 98%", "motion": "stretches Sb–O and Ga–O"}, {"frequency_cm-1": 748, "symmetry": "Eu (⊥ c)", "relative_intensity": 36, "raman_active": false, "kinetic_energy": "O 96%", "motion": "stretches Sb–O and Ga–O"}, {"frequency_cm-1": 786, "symmetry": "Bg", "relative_intensity": null, "raman_active": true, "kinetic_energy": "O 94%", "motion": "stretches Ga–O and Sb–O"}]}, "structure": {"cell": {"a": 10.071, "c": 9.047}, "sites": [["Ba", "4e", 0, 0, 0.2174], ["Ga", "16i", 0.1496, 0.3361, 0.1656], ["Sb", "8h", 0.166, 0.6511, 0], ["O", "8h", 0.1516, 0.197, 0], ["O", "8h", 0.1592, 0.4576, 0], ["O", "16i", 0.0411, 0.6695, 0.168], ["O", "16i", 0.1533, 0.2012, 0.3351]], "relaxed_in": "r²SCAN", "starting_structure": "a guess, made by putting other elements into another crystal's structure, and relaxing or resizing it with learned potentials"}, "ground_state": {"method": "r²SCAN", "program": "dft", "energy_above_hull_meV_per_atom": 0, "magnetic_order": "none"}, "notes_on_the_results": {"notes": ["The second strongest line, at 481 cm⁻¹, is 86% as strong as the strongest, so a small error could make them change places.", "The Born charges, as means over directions and each element's atoms, are 2.87 for Ba, 3.22 for Ga, 4.56 for Sb and −2.07 for O. A line's dipole needn't follow from the mean Born charges, since their principal values run from 2.18 to 3.21 for Ba and from −2.89 to −1.25 for O."]}, "run_times": {"this_property": ["r²SCAN DFPT Γ-point phonons, permittivity and Born charges with their ground state (38 atoms, 3×3×3 k-mesh, further k-points of its own for the field's response): 2.0 min on 16 vCPUs (Intel Xeon)."]}}